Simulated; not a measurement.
{"material": "P-3m1 GeSb₄Te₇(0001) on Cmcm BaPdS₂(110)", "family": "junctions of semiconductors and insulators", "design": {"substrate": "BaPdS2", "film": "GeSb4Te7", "fit": 1}, "method": "Our DFT code. r²SCAN+rVV10 with PAW at 480 eV and a dipole correction, on two stoichiometric slabs that meet at one interface, in vacuum. A metal's slab is about 12 Å thick, and another's about 18 to 22 Å, or less in the densest crystals. The learned potential PET-MAD, with D3, thins the strained film, relaxes each slab's far face, and searches the placings of a few stored endings. It moves a magnetic metal, and some other magnets, only as a whole, and those thin as a usual metal does. For up to three pairs of endings, DFT then relaxes up to 6 Å on each side of the interface, with the rest of the film rigid, and the same atoms of each slab alone. The values are those of the pair with the highest work of separation less the cost of its two cuts, which is the potential's less what the bare slabs gain in DFT. Band edges are the unstrained bulk crystals' in HSE06, plus spin–orbit shifts from r²SCAN in VASP where an element is as heavy as Cu (in a magnet, only with Se, Br, Te or I). They are lined up by the atoms' potentials in each slab's middle, and followed to the interface along any field there. Where a metal's carriers enter r²SCAN's own bands, they are read just behind the relaxed atoms. The crystals were relaxed once beforehand in VASP's r²SCAN+rVV10, and PET-MAD ranked their faces.", "check_against_measurements": {"summary": "The valence offsets were compared with published measurements on 103 pairs, whatever face was measured, and the conduction offsets on 40, many of them derived from measured gaps. They were 0.91 and 0.93 eV off (root mean square). Half of the valence offsets were within 0.38 eV, but 19 missed by over 1 eV, and the worst by 3.9 eV. Sorted afterwards, those with a face that is said to be made neutral by a partly filled plane, or with a warning of a field, did no better than predicting no change, and those with a gap of over 6 eV were about 1.2 eV off. The work and the dipole are unchecked. About a fifth of the library was added after this comparison: most of its magnets, ordered alloys and semimetals, every crystal of over 24 atoms, and those with Pr, Nd or a noble gas.", "properties": {"valence offset": {"bar": "missed, with a mean error in a change of 0.92 eV, against a bar of 0.35 and 1.76 for predicting no change", "least_change_taken_as_resolved": "0.95 eV"}, "conduction offset": {"bar": "missed, with a mean error in a change of 0.70 eV, against a bar of 0.35 and 1.42 for predicting no change", "least_change_taken_as_resolved": "0.95 eV"}}}, "no_result": "The electrons did not reach self-consistency.", "run_times": ["r²SCAN+rVV10 potentials and edges of a bulk crystal in our DFT code, 2 runs (8 to 12 atoms): 9 to 17 s each on 16 vCPUs (AMD EPYC, Intel Xeon).", "HSE06 band edges of a bulk crystal in our DFT code, 2 runs (8 to 12 atoms): 12 to 36 s each on 16 vCPUs (AMD EPYC).", "structure search with the learned potential PET-MAD and D3 (236 atoms): 290 s on 16 vCPUs (AMD EPYC)."]}